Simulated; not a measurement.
{"formula": "CaY2RhO6", "space_group": "P2_1/c", "property": "Bader charges", "method": {"name": "r²SCAN, with Bader's analysis of the density", "program": "our DFT code", "known_error": "In our tests on over 100 crystals, our DFT code's and VASP's mean charges of an element differed by 0.01 e in the median, and by about 0.3 e at most, in perchlorates, where our DFT code's match a calculation with all the electrons."}, "notes": ["A Bader charge is not an oxidation state: in a salt it's usually smaller, and in an alloy it also counts how the atoms share the space.", "Our own script averages the atoms' charges, and gives any maximum of the density on a bond between two like atoms of a non-metal or metalloid to those atoms.", "The remaining notes are on the crystal's structure and ground state.", "r²SCAN can choose the wrong magnetic order, or give one to a crystal that really has none."], "caution": "The crystal's structure or ground state is in some doubt; see the notes after the results.", "structure": {"cell": {"a": 5.428, "b": 5.831, "c": 9.625, "beta": 124.66}, "sites": [["Y", "4e", 0.2217, 0.0675, 0.7454], ["Ca", "2a", 0, 0, 0], ["Rh", "2d", 0.5, 0, 0.5], ["O", "4e", 0.1445, 0.1768, 0.4404], ["O", "4e", 0.243, 0.7086, 0.4158], ["O", "4e", 0.4122, 0.0709, 0.2719]], "relaxed_in": "r²SCAN", "starting_structure": "a guess, made by putting other elements into a known structure and scaling its cell"}, "values": {"mean_charges_e": {"Ca": 1.53, "Y": 2.23, "Rh": 1.62, "O": -1.27}, "mean_basin_volumes_Å3": {"Y": 12.7, "Ca": 10.7, "Rh": 10.8, "O": 13.1}}, "ground_state": {"method": "r²SCAN", "program": "our DFT code", "energy_above_hull_meV_per_atom": 82, "magnetic_order": "ferromagnetic", "kind_of_order_is_decided_in_this_method": false}, "notes_on_the_results": {"notes": ["The remaining notes are on the crystal's structure and ground state.", "The crystal's relaxation moved far from the starting structure.", "The magnetic order is undecided, since the lowest states are too close to rank with confidence.", "The gap depends on the order: in r²SCAN and on the same k-points, another state, with opposed spins and no net moment, has a gap of 0.28 eV.", "Without a U, the gap in r²SCAN of a compound with moments on an open d shell can be several times too narrow.", "The ground state leaves out spin–orbit coupling, which is strong on Rh, and can change or remove the moments, and with them the order and any gap."]}, "run_times": {"this_property": ["Our DFT code, r²SCAN single point with Bader charges (20 atoms, 400 k-points, spin-polarised): 84 s on 16 vCPUs (AMD EPYC)."]}}